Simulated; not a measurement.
{"series": "The size of Li on a site of Al in crystals with a gap, at the charge -1", "what_changes": "the host", "about": "These values are gathered from the members' own records, and the series may have further members that aren't given here. A pair of members is compared in the methods that have both. The methods disagree on it if two put it in opposite orders, each by more than any stated margin, and it's otherwise too close to tell if one is within that margin. Signs are counted likewise. A percentage is null where the mean size is within the margin. Agreement between methods doesn't show that they're right.", "quantities": [{"quantity": "the relaxation volume with the Fermi level tied to the valence band's edge, in Å³", "methods_and_checks": ["Plane-wave PAW DFT, from supercells' stresses, with each method on its own lattice. Against measurements, and as a share of their mean size, HSE06 missed the volumes of 12 dopants in Si, Ge, GaAs and diamond by 20% on average, the pressure shifts of 16 levels in Si, Ge, GaAs and InP by 19%, and the traceless dipoles of 6 defects in Si and diamond by 26%, with every clear sign right. Most of those levels' shifts are largely the band's own. No other host was checked, and so no oxide or nitride."], "members": [{"member": "wurtzite AlN", "HSE06": 3.6, "DD-r²SCAN": 3.7, "r²SCAN": 3.3}, {"member": "α-Al2O3", "HSE06": 4.0, "DD-r²SCAN": 4.0, "HSEsol": 3.6}], "agreement": {"margin": 0.7, "all methods": {"on_each_member's_sign": {"agree": 2, "disagree": 0}, "on_each_pair's_order": {"agree": 0, "disagree": 0, "too_close_to_tell": 1}}, "DD-r²SCAN against HSE06": {"on_each_member's_sign": {"agree": 2, "disagree": 0}, "on_each_pair's_order": {"agree": 0, "disagree": 0, "too_close_to_tell": 1}, "mean_difference": 0.05, "mean_absolute_difference_as_percent_of_the_mean_size": 1.3, "mean_absolute_difference_in_changes_between_members_as_percent_of_their_mean_size": null}}}]}